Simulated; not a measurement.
{"series": "Adsorption of water and the alcohols, ROH, on α-cristobalite SiO₂(101) with 4.9 Si–CH₃ per nm²", "what_changes": "the group R", "about": "These values are gathered from the members' own records, and the series may have further members that aren't given here. A pair of members is compared in the methods that have both. The methods disagree on it if two put it in opposite orders, each by more than any stated margin, and it's otherwise too close to tell if one is within that margin. Signs are counted likewise. A percentage is null where the mean size is within the margin. Agreement between methods doesn't show that they're right.", "quantities": [{"quantity": "adsorption energy, in eV", "methods_and_checks": ["Plane-wave PAW DFT, with one adsorbate in a periodic slab's cell. A learned potential proposed the poses, r²SCAN+rVV10 relaxed the best, and the other functionals took its lowest structure, which they relaxed again on metals and left as it was elsewhere, so another form may be lower in them. Each value is for the lowest structure found in which the adsorbate stays whole, counted from the clean slab and the free adsorbate, and is negative for binding. A member that reacted in every start, or in effect in its lowest structure, is missing. Reactions weren't searched for and no barrier was calculated, so a member with no remark on a lower product may be only metastable too. Members can also differ in their cell, as each one's coverage shows, and unlike surfaces in their slab's thickness and in how fully they're ended."], "members": [{"member": "H2O", "note": "0.6 per nm²; hydrogen-bonded; its class is unchecked against measurements", "r²SCAN+rVV10": -0.4, "rev-vdW-DF2": -0.31, "RPBE-D3": -0.34, "HSE06-D3": -0.33, "ωB97M-V": -0.37}, {"member": "MeOH", "note": "0.6 per nm²; hydrogen-bonded; its class is unchecked against measurements", "r²SCAN+rVV10": -0.4, "rev-vdW-DF2": -0.34, "RPBE-D3": -0.37, "HSE06-D3": -0.35, "ωB97M-V": -0.4}, {"member": "EtOH", "note": "0.6 per nm²; hydrogen-bonded; its class is unchecked against measurements", "r²SCAN+rVV10": -0.43, "rev-vdW-DF2": -0.38, "RPBE-D3": -0.41, "HSE06-D3": -0.4, "ωB97M-V": -0.44}, {"member": "iPrOH", "note": "0.6 per nm²; hydrogen-bonded; its class is unchecked against measurements", "r²SCAN+rVV10": -0.45, "rev-vdW-DF2": -0.4, "RPBE-D3": -0.44, "HSE06-D3": -0.44, "ωB97M-V": -0.47}], "agreement": {"margin": 0.05, "all methods": {"on_each_member's_sign": {"agree": 4, "disagree": 0}, "on_each_pair's_order": {"agree": 0, "disagree": 0, "too_close_to_tell": 6}}, "rev-vdW-DF2 against r²SCAN+rVV10": {"on_each_member's_sign": {"agree": 4, "disagree": 0}, "on_each_pair's_order": {"agree": 0, "disagree": 0, "too_close_to_tell": 6}, "mean_difference": 0.0625, "mean_absolute_difference_as_percent_of_the_mean_size": 14.9, "mean_absolute_difference_in_changes_between_members_as_percent_of_their_mean_size": null}, "RPBE-D3 against r²SCAN+rVV10": {"on_each_member's_sign": {"agree": 4, "disagree": 0}, "on_each_pair's_order": {"agree": 0, "disagree": 0, "too_close_to_tell": 6}, "mean_difference": 0.03, "mean_absolute_difference_as_percent_of_the_mean_size": 7.1, "mean_absolute_difference_in_changes_between_members_as_percent_of_their_mean_size": null}, "HSE06-D3 against r²SCAN+rVV10": {"on_each_member's_sign": {"agree": 4, "disagree": 0}, "on_each_pair's_order": {"agree": 0, "disagree": 0, "too_close_to_tell": 6}, "mean_difference": 0.04, "mean_absolute_difference_as_percent_of_the_mean_size": 9.5, "mean_absolute_difference_in_changes_between_members_as_percent_of_their_mean_size": null}, "ωB97M-V against r²SCAN+rVV10": {"on_each_member's_sign": {"agree": 4, "disagree": 0}, "on_each_pair's_order": {"agree": 0, "disagree": 0, "too_close_to_tell": 6}, "mean_difference": 0.0, "mean_absolute_difference_as_percent_of_the_mean_size": 3.6, "mean_absolute_difference_in_changes_between_members_as_percent_of_their_mean_size": null}}}]}